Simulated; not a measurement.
{"title": "Diffusion of Be through Ni₃Si, as an interstitial", "series": ["Be in silicides, between the sites", "Guests in Ni₃Si, between the sites"], "method": "Plane-wave PAW DFT in our DFT code, in a neutral periodic cell of the ideal crystal, of fixed size, at 0 K, with no zero-point energy or spin–orbit coupling. The learned potential PET-MAD-S 1.6 proposed starting structures, and gives none of the values. r²SCAN relaxed them with quicker settings: a 2×2×2 k-mesh, a smearing of 0.2 eV, coarser grids, larger cores for a host's late metals, and plane waves that fade out around 390 eV. r²SCAN's energies are single points at those structures, on a 7×7×7 mesh (interpolated from a coarser one) with that cutoff at 510 eV and a search for lower electronic and magnetic states, and are extrapolated from a smearing of 0.1 eV to none. PBEsol, RPBE and optB86b-vdW gave single points on the coarse mesh, with spin only where r²SCAN has moments and with those structures stretched to each one's own lattice, and take r²SCAN's correction for the mesh.", "search": "The potential found 11 forms and tried 55 paths between them. r²SCAN then made 23 relaxations, screened the saddles that could matter by single points, and made 15 climbing-image elastic bands, from bent starts. No saddle's vibrations were calculated. The search lets the guest push out a host atom that stays near, but adds no other defect to the ideal crystal. This is diffusion through the perfect lattice, while in a real film grain boundaries are often much faster.", "definitions": "The migration barrier is the highest saddle of the lowest path found on which the guest can travel without end, over the defect's lowest form. The highest saddle over the guest's own element is the solution energy plus the barrier. The guest comes from hexagonal close-packed Be. A relaxation volume is by how much the defect would swell a free crystal, and directions are on the conventional cell's three axes.", "known_errors": "Interstitials' barriers in compounds haven't been checked against measurements. In tests, a final mesh 1.6 times as dense moved 9 barriers by 0.01 eV on average (0.4% of their size, and 0.03 eV at most), and 21 vacancies' formation energies by 0.03 eV on average (1.4% of their size, and 0.13 eV at most). Cells of twice the size moved 14 barriers by 0.09 eV on average (3.0% of their size, and 0.39 eV at most), and 12 vacancies' formation energies by 0.07 eV on average (2.3% of their size, and 0.29 eV at most). VASP in our DFT code's place moved 7 barriers by 0.01 eV on average (0.3% of their size, and 0.02 eV at most), and 4 vacancies' formation energies by 0.01 eV on average (0.3% of their size, and 0.02 eV at most). The search can miss a lower path or form. Of 53 routes that a test searched again, twice as hard and with other potentials, 4 ended with a saddle or a resting form over 0.1 eV lower, and 2 with one that much higher, by up to 23% of the barrier. ", "host": {"name": "Ni₃Si", "structure": "Cu₃Au type", "space_group": "Pm-3m (221)", "r²SCAN lattice constants, Å": [3.464, 3.464, 3.464], "r²SCAN bulk modulus, GPa": 240, "supercell": "108 sites, at least 10.39 Å from their images", "formation energy, eV per atom": {"r²SCAN": -0.43, "PBEsol": -0.53, "RPBE": -0.43, "optB86b-vdW": -0.45}, "r²SCAN mean Bader charges, e": {"Ni": -0.16, "Si": 0.47}, "r²SCAN chemical potentials, in eV from the pure elements'": {"Ni-rich": {"Ni": 0.0, "Si": -1.74}, "Si-rich": {"Ni": -0.58, "Si": 0.0}}}, "values": {"migration barrier, eV": {"r²SCAN": 0.75, "PBEsol": 0.76, "RPBE": 0.6, "optB86b-vdW": 0.66}, "solution energy, eV": {"r²SCAN": 2.36, "PBEsol": 2.3, "RPBE": 1.94, "optB86b-vdW": 2.05}, "highest saddle over the guest's own element, eV": {"r²SCAN": 3.11, "PBEsol": 3.07, "RPBE": 2.54, "optB86b-vdW": 2.71}, "directions": "That barrier is for travel within the (0 0 1) plane or any equivalent.", "migration barrier in all three dimensions, eV": {"r²SCAN": 0.8, "PBEsol": 0.76, "RPBE": 0.77, "optB86b-vdW": 0.75}, "agreement": "r²SCAN, PBEsol, RPBE and optB86b-vdW put the migration barrier from 0.60 to 0.76 eV, a spread of 21% of r²SCAN's value."}, "rates": {"about": "Each is log₁₀ of a rate in s⁻¹, as ν exp(−E/kT) with that functional's energy. ν is 1.8 THz, the frequency in a sine-shaped well of the limiting hop's r²SCAN height, length and mass. That leaves out the entropy and the number of equivalent hops, which can add two or more decades, and an error of 0.1 eV is 0.75 decades at 400 °C.", "one interstitial's passages over the highest saddle": {"100 °C": {"r²SCAN": 2.2, "PBEsol": 2.0, "RPBE": 4.1, "optB86b-vdW": 3.4}, "400 °C": {"r²SCAN": 6.7, "PBEsol": 6.6, "RPBE": 7.7, "optB86b-vdW": 7.3}, "800 °C": {"r²SCAN": 8.8, "PBEsol": 8.7, "RPBE": 9.4, "optB86b-vdW": 9.2}}}, "the lowest form, in r²SCAN": {"form": "The guest lies off the sites, 1.36 Å from the nearest.", "guest's nearest atoms' distances, Å": {"Ni": [1.91, 1.91, 2.13, 2.13, 2.35, 2.35], "Si": [2.13, 2.13]}, "guest's Bader charge, e": 1.48, "guest's Bader volume, Å³": 1.9, "guest's moment, μB": 0.0, "relaxation volume, Å³": 12.5, "atoms around the guest (x y z from it, Å)": "Ni -0.56 1.83 0.00; Ni 1.83 -0.57 0.00; Ni -2.09 -0.38 0.00; Ni -0.38 -2.09 0.00; Si -0.51 -0.51 2.00; Si -0.51 -0.51 -2.00; Ni 1.19 1.19 1.65; Ni 1.19 1.19 -1.65; Ni -2.18 1.31 1.75; Ni -2.18 1.32 -1.75; Ni 1.32 -2.19 1.75; Ni 1.32 -2.19 -1.75; Ni 1.40 3.08 0.00; Ni 3.08 1.40 0.00"}, "the highest saddle, in r²SCAN": {"on a hop in which": "an atom of Ni moves 1.63 Å and an atom of Ni moves 1.63 Å", "guest's nearest atoms' distances, Å": {"Ni": [2.12, 2.23, 2.23, 2.31, 2.31, 2.31, 2.49, 2.49], "Si": [2.49, 2.49, 2.64, 2.64]}, "guest's Bader charge, e": 1.56, "guest's Bader volume, Å³": 2.0, "guest's moment, μB": 0.0, "relaxation volume, Å³": 16.6, "atoms around the guest (x y z from it, Å)": "Ni 0.00 1.77 1.16; Ni 0.00 -1.68 1.47; Ni 0.00 -1.67 -1.48; Ni 0.00 1.81 -1.43; Ni -1.73 0.06 -1.53; Ni 1.73 0.06 -1.53; Ni 1.69 0.08 1.82; Ni -1.69 0.08 1.82; Si -1.83 -1.69 0.12; Si 1.83 -1.69 0.12; Si -1.91 1.83 0.08; Si 1.91 1.83 0.08; Ni 0.00 0.11 -3.24; Ni 0.00 1.29 3.24"}, "path": {"about": "Energies here are r²SCAN's with the quicker settings, over form A, which is the lowest with the final ones. These hops can be repeated without end, and each round advances the guest by 2.45 Å along [1 -1 0] on average.", "forms": {"A": {"energy, eV": 0.0, "form": "The guest lies off the sites, 1.36 Å from the nearest."}, "B": {"energy, eV": 0.02, "form": "The guest lies off the sites, 1.13 Å from the nearest. Empty or shared site: Ni (1.1 Å from the guest). An atom of Ni lies off the sites, 1.89 Å from the guest."}, "C": {"energy, eV": 0.56, "form": "The guest is on a site of Ni, 0.32 Å from its centre. Empty or shared site: Ni (2.8 Å from the guest). An atom of Ni lies off the sites, 1.99 Å from the guest. An atom of Ni (3.5 Å from the guest) lies off the sites, 2.05 Å from an atom of Ni."}}, "hops": [{"from": "A", "to": "B", "in which": "the guest moves 0.54 Å", "top, eV": 0.02}, {"from": "B", "to": "A", "in which": "the guest moves 0.54 Å", "top, eV": 0.02}, {"from": "A", "to": "C", "in which": "an atom of Ni moves 1.27 Å and the guest moves 1.19 Å", "top, eV": 0.57}, {"from": "C", "to": "C", "in which": "an atom of Ni moves 1.63 Å and an atom of Ni moves 1.63 Å", "top, eV": 0.78}, {"from": "C", "to": "A", "in which": "an atom of Ni moves 1.27 Å and the guest moves 1.19 Å", "top, eV": 0.57}]}, "run_times": ["r²SCAN relaxation of the perfect supercell, in our DFT code (108 atoms): 38 s on 16 vCPUs (AMD EPYC).", "r²SCAN single points at the full cutoff, on the fine mesh with a search for lower electronic states, and on the coarse mesh, in our DFT code, 6 runs (108 to 109 atoms): 48 to 87 s each on one H100.", "single points in PBEsol, RPBE, optB86b-vdW, in our DFT code, 2 runs (108 to 109 atoms): 28 to 68 s each on one H100.", "relaxations of a reference crystal or molecule in each functional, in our DFT code, 8 runs (1 to 8 atoms): 6 to 20 s each on 8 vCPUs (AMD EPYC).", "a search for forms and paths with the learned potential PET-MAD-S 1.6, which only proposes structures (109 atoms): 969 s on 8 vCPUs (Intel Xeon).", "a stretch of the search for the lowest path, which is many r²SCAN relaxations and elastic bands, in our DFT code (109 atoms): 285 s on one H100."]}